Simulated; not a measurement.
{"subject": "Diffusion of B along the Σ9 (221)[1-10] symmetric tilt boundary of Mo (bcc)", "series": ["Solutes and the host's own atoms diffusing along the Σ9 (221)[1-10] symmetric tilt boundary of Mo (bcc), in which the moving element changes", "Diffusion of B along grain boundaries of Mo (bcc), in which the boundary changes", "Diffusion of B along the Σ9 (221)[1-10] symmetric tilt boundary of metals, in which the host changes"], "method": "Plane-wave PAW r²SCAN, at a cutoff of 450 eV, with no spin–orbit coupling, zero-point energy, tunnelling or entropy. The periodic cell has 144 sites and one defect, 9.5 Å from its images. Its size is fixed, as are the atoms at its second boundary, 12.9 Å away. The perfect crystal's cell has 128 sites, and meshes that are about as dense. A learned potential proposed the defect's forms and the hops between them, some of several atoms at once, within about 4.5 Å of the boundary. An optimiser of ours then relaxed on r²SCAN's forces the forms that might be lowest, and the forms and saddles of the lowest routes, aiming at 0.03 eV/Å, on 4 k-points and with a Gaussian smearing of 0.25 eV. Those runs had no spin. For some lesser hop it found only a path that stays under the route's top, and no saddle. Hops in which atoms pass from site to site in a ring round the cell were left out. Each relaxed hop was traced from end to end, in steps that move no atom by more than about 1 Å, so a short one may have no points but its ends and its top. No frequencies were calculated. Each energy is a single point on 26 k-points, with a search for lower electronic states, extrapolated from a smearing of 0.15 eV. There the program solves a few k-points and interpolates to the rest, and the search's trials take a coarser mesh. The other methods are such single points on r²SCAN's deciding structures, on 26 k-points, scaled to their own volume of Mo: PBEsol (300 eV, lengths × 0.9932) and RPBE (300 eV, lengths × 1.008). Lengths, charges and moments are r²SCAN's. A route is a chain of hops that carries B on without end, at least partly along the named direction, and its migration barrier is its highest point over that defect's lowest form. Each activation energy counts from the lowest state in its own cell, so where the boundary binds the mover it can have a higher one than the crystal and still carry more. An activation energy adds the cost of forming that defect from the lowest state of B in the same cell, with the host's atoms taken from or given to the perfect crystal. B was made to travel only as an interstitial.", "known_errors": "In random cases without a gap, a second search, twice as hard and on another potential, changed the easiest direction's value by 0.03 eV on average (2% of the mean value), and by over 0.1 eV in 4 of 32, and the other direction's by 0.02 eV on average (1% of the mean value), and by over 0.1 eV in 3 of 32. In tests, mostly of metals' grain boundaries, a new search in a cell of about twice the area changed the easiest direction's value by 0.15 eV on average (8% of the mean value), and by over 0.1 eV in 7 of 12, and the other direction's by 0.13 eV on average (6% of the mean value), and by over 0.1 eV in 3 of 11. One ordered boundary or interface at 0 K isn't a real one, which is more disordered and has many routes.", "lab_check": "This sort missed its lab check, of activation energies in metals. Differences between guests in one metal were off by 0.41 eV, or 148% of their measured size. Differences between metals' self-diffusion were off by 0.50 eV, or 54% of their measured size. Most guests' measurements are of the triple product, which includes segregation, and were compared with the route's top over the guest in the perfect crystal. The median of three of our higher-energy boundaries stood for a polycrystal. Each was taken in its easiest direction, though a real polycrystal needs the harder ones too.", "clean_boundary": {"method": "r²SCAN", "crystal": "bcc", "sigma": 9, "disorientation_deg": 38.94, "energy_J_m2": 2.258, "excess_volume_A": 0.25, "work_of_separation_J_m2": 4.32, "roomiest_hole_radius_A": 2.11, "roomiest_hole_radius_in_the_bulk_A": 1.76, "repeat_in_coincidence_cells": 1, "found_by": "A search of 2,427 trials on interatomic potentials, ranked by the learned PET-MAD, varied the grains' slide, the boundary's number of atoms and its repeat, at the crystal's composition. r²SCAN relaxed the lowest candidates, and this is the lowest of those that ended soundly, or the simplest that ties with it. Another form lies within 3% of its energy."}, "in_the_perfect_crystal": [{"defect": "B on a site", "searched": {"PET-MAD": {"starts": 5, "forms": 1}, "r²SCAN": {"forms": 1}}, "forms": [{"form": "A", "B": {"neighbours_A": {"Mo": [2.45, 2.46, 2.46, 2.47, 2.63]}, "next_atom_beyond_those_A": 3.0, "Voronoi_volume_A3": 14.9, "from_the_nearest_Mo_site_A": 0.48, "Bader_charge_e": -0.77}, "over_the_lowest_form_eV": {"r²SCAN": 0.0}}], "lowest_form_over_the_lowest_state_of_B_here_eV": {"r²SCAN": 0.35, "PBEsol": 0.19, "RPBE": 0.39}}, {"defect": "B as an interstitial", "searched": {"PET-MAD": {"starts": 18, "forms": 2, "paths": 10}, "r²SCAN": {"forms": 1, "paths": 1}}, "forms": [{"form": "A", "B": {"neighbours_A": {"Mo": [1.98, 1.98, 2.2, 2.2, 2.21, 2.21]}, "next_atom_beyond_those_A": 3.53, "Voronoi_volume_A3": 9.6, "Bader_charge_e": -1.09}, "over_the_lowest_form_eV": {"r²SCAN": 0.0}}], "lowest_form_over_the_lowest_state_of_B_here_eV": {"r²SCAN": 0.0, "PBEsol": 0.0, "RPBE": 0.0}, "main_hops": [{"hop": 1, "between_forms": ["A", "A"], "atoms_that_move_A": [["B", 1.58]], "B_at_the_top": {"neighbours_A": {"Mo": [2.04, 2.04, 2.04, 2.04]}, "next_atom_beyond_those_A": 2.77, "Voronoi_volume_A3": 10.5, "Bader_charge_e": -0.88}, "top_over_its_two_ends_eV": {"r²SCAN": [1.28, 1.28]}, "top_over_the_lowest_form_eV": {"r²SCAN": 1.28}}], "lowest_route_in_any_direction": {"hops_in_a_repeat": 2, "repeat_A": 3.15, "highest_hop": 1, "migration_barrier_eV": {"r²SCAN": 1.28, "PBEsol": 1.24, "RPBE": 1.2}}}], "at_the_boundary": [{"defect": "B on a site", "searched": {"PET-MAD": {"starts": 33, "forms": 17}, "r²SCAN": {"forms": 3}}, "forms": [{"form": "A", "B": {"height_A": 0.52, "neighbours_A": {"Mo": [2.26, 2.36, 2.36, 2.53, 2.73, 2.73, 2.74, 2.75, 2.77, 2.78]}, "next_atom_beyond_those_A": 3.18, "Voronoi_volume_A3": 12.9, "from_the_nearest_Mo_site_A": 0.21, "Bader_charge_e": -0.91}, "over_the_lowest_form_eV": {"r²SCAN": 0.0}}], "lowest_form_over_the_lowest_state_of_B_here_eV": {"r²SCAN": 0.31, "PBEsol": 0.31, "RPBE": 0.29}}, {"defect": "B as an interstitial", "searched": {"PET-MAD": {"starts": 123, "forms": 54, "paths": 1306}, "r²SCAN": {"forms": 19, "paths": 13, "further_tops_looked_at": 45}}, "forms": [{"form": "A", "B": {"height_A": 0.77, "neighbours_A": {"Mo": [2.19, 2.28, 2.3, 2.56, 2.7, 2.7, 2.7, 2.71, 2.72, 2.73]}, "next_atom_beyond_those_A": 3.27, "Voronoi_volume_A3": 12.3, "Bader_charge_e": -0.9}, "over_the_lowest_form_eV": {"r²SCAN": 0.0}}, {"form": "B", "B": {"height_A": 1.4, "neighbours_A": {"Mo": [2.1, 2.12, 2.26, 2.27, 2.27, 2.38]}, "next_atom_beyond_those_A": 2.94, "Voronoi_volume_A3": 11.0, "Bader_charge_e": -1.06}, "host_atoms_well_off_their_sites": 1, "over_the_lowest_form_eV": {"r²SCAN": 1.11}}, {"form": "C", "B": {"height_A": 2.15, "neighbours_A": {"Mo": [2.21, 2.28, 2.3, 2.33, 2.39, 2.41, 2.47]}, "next_atom_beyond_those_A": 3.29, "Voronoi_volume_A3": 12.3, "Bader_charge_e": -0.96}, "host_atoms_well_off_their_sites": 1, "over_the_lowest_form_eV": {"r²SCAN": 1.24}}, {"form": "D", "B": {"height_A": 1.19, "neighbours_A": {"Mo": [2.2, 2.21, 2.24, 2.27, 2.29, 2.37, 2.39]}, "next_atom_beyond_those_A": 3.2, "Voronoi_volume_A3": 10.8, "Bader_charge_e": -1.05}, "host_atoms_well_off_their_sites": 1, "over_the_lowest_form_eV": {"r²SCAN": 1.28}}, {"form": "E", "B": {"height_A": 1.29, "neighbours_A": {"Mo": [2.05, 2.08, 2.09, 2.11, 2.22, 2.23]}, "next_atom_beyond_those_A": 3.39, "Voronoi_volume_A3": 9.8, "Bader_charge_e": -1.04}, "over_the_lowest_form_eV": {"r²SCAN": 1.69}}], "lowest_form_over_the_lowest_state_of_B_here_eV": {"r²SCAN": 0.0, "PBEsol": 0.0, "RPBE": 0.0}, "main_hops": [{"hop": 1, "between_forms": ["C", "C"], "atoms_that_move_A": [["B", 1.31]], "B_at_the_top": {"height_A": 2.22, "neighbours_A": {"Mo": [2.27, 2.28, 2.32, 2.38]}, "next_atom_beyond_those_A": 2.69, "Voronoi_volume_A3": 13.1, "Bader_charge_e": -0.89}, "top": "A saddle that converged only to 0.20 eV/Å.", "top_over_its_two_ends_eV": {"r²SCAN": [0.25, 0.25]}, "top_over_the_lowest_form_eV": {"r²SCAN": 1.49}}, {"hop": 2, "between_forms": ["B", "C"], "atoms_that_move_A": [["B", 1.75], ["Mo", 1.57]], "B_at_the_top": {"height_A": 1.37, "neighbours_A": {"Mo": [2.14, 2.2, 2.3, 2.3, 2.37, 2.48, 2.48]}, "next_atom_beyond_those_A": 3.22, "Voronoi_volume_A3": 11.7, "Bader_charge_e": -1.02}, "top": "A saddle that converged only to 0.14 eV/Å.", "top_over_its_two_ends_eV": {"r²SCAN": [0.42, 0.29]}, "top_over_the_lowest_form_eV": {"r²SCAN": 1.53}}, {"hop": 3, "between_forms": ["E", "C"], "atoms_that_move_A": [["B", 1.62], ["Mo", 1.23]], "B_at_the_top": {"height_A": 1.38, "neighbours_A": {"Mo": [2.09, 2.1, 2.13, 2.14, 2.25, 2.25]}, "next_atom_beyond_those_A": 3.31, "Voronoi_volume_A3": 10.3, "Bader_charge_e": -1.01}, "top_over_its_two_ends_eV": {"r²SCAN": [0.13, 0.58]}, "top_over_the_lowest_form_eV": {"r²SCAN": 1.82}}, {"hop": 4, "between_forms": ["D", "E"], "atoms_that_move_A": [["B", 1.63], ["Mo", 1.21], ["Mo", 0.84]], "B_at_the_top": {"height_A": 1.15, "neighbours_A": {"Mo": [2.09, 2.12, 2.19, 2.22]}, "next_atom_beyond_those_A": 2.53, "Voronoi_volume_A3": 12.4, "Bader_charge_e": -0.83}, "top_over_its_two_ends_eV": {"r²SCAN": [0.92, 0.51]}, "top_over_the_lowest_form_eV": {"r²SCAN": 2.2}}, {"hop": 5, "between_forms": ["B", "A"], "atoms_that_move_A": [["B", 3.09]], "B_at_the_top": {"height_A": 0.78, "neighbours_A": {"Mo": [2.02, 2.08, 2.08, 2.13, 2.36]}, "next_atom_beyond_those_A": 3.09, "Voronoi_volume_A3": 11.8, "Bader_charge_e": -0.89}, "top_over_its_two_ends_eV": {"r²SCAN": [1.14, 2.25]}, "top_over_the_lowest_form_eV": {"r²SCAN": 2.25}}], "lowest_route_along_[1-10]": {"hops_in_a_repeat": 3, "repeat_A": {"[1-10]": 4.46, "[11-4]": 0.0}, "highest_hop": 2, "migration_barrier_eV": {"r²SCAN": 1.53, "PBEsol": 1.5, "RPBE": 1.38}}, "lowest_route_along_[11-4]": {"hops_in_a_repeat": 5, "repeat_A": {"[1-10]": 2.23, "[11-4]": 6.68}, "highest_hop": 5, "migration_barrier_eV": {"r²SCAN": 2.25, "PBEsol": 2.33, "RPBE": 2.02}}}], "result": {"in the perfect crystal": {"carried_in_r²SCAN_by": "B as an interstitial", "activation_energy_eV": {"r²SCAN": 1.28, "PBEsol": 1.24, "RPBE": 1.2}}, "along [1-10]": {"carried_in_r²SCAN_by": "B as an interstitial", "activation_energy_eV": {"r²SCAN": 1.53, "PBEsol": 1.5, "RPBE": 1.38}}, "along [11-4]": {"carried_in_r²SCAN_by": "B as an interstitial", "activation_energy_eV": {"r²SCAN": 2.25, "PBEsol": 2.33, "RPBE": 2.02}}, "segregation_energy_eV_negative_if_bound": {"r²SCAN": -2.94, "PBEsol": -2.9, "RPBE": -2.6}, "easiest_top_over_the_lowest_state_in_the_perfect_crystal_eV": {"r²SCAN": -1.42, "PBEsol": -1.4, "RPBE": -1.22}, "easiest_direction_less_the_perfect_crystal_eV": {"r²SCAN": 0.24, "PBEsol": 0.27, "RPBE": 0.18}, "agreement": "The methods agree on the sign. In r²SCAN, PBEsol and RPBE the activation energy is higher along the boundary. They span 0.09 eV, or 33% of the largest.", "with_the_segregation_energy_counted": {"about": "That difference plus the segregation energy is the change in the activation energy of the flux of B, while it's dilute and in equilibrium with the perfect crystal. A strongly bound one soon fills its sites, and then gains less.", "easiest_direction_less_the_perfect_crystal_eV": {"r²SCAN": -2.7, "PBEsol": -2.64, "RPBE": -2.42}, "agreement": "The methods agree on the sign. In r²SCAN, PBEsol and RPBE that flux has a lower activation energy along the boundary. They span 0.28 eV, or 10% of the largest."}, "log10_rates": {"about": "The common logarithm of (kT/h) exp(−E/kT), per second, with that activation energy as E. The prefactor is assumed, and entropies and correlation are left out, so it may be off by a few powers of ten.", "at_100_C": {"easiest direction": {"r²SCAN": -7.8, "PBEsol": -7.4, "RPBE": -5.7, "spread": 2.1}, "perfect crystal": {"r²SCAN": -4.4, "PBEsol": -3.9, "RPBE": -3.3, "spread": 1.1}}, "at_400_C": {"easiest direction": {"r²SCAN": 1.7, "PBEsol": 1.9, "RPBE": 2.8, "spread": 1.1}, "perfect crystal": {"r²SCAN": 3.6, "PBEsol": 3.9, "RPBE": 4.2, "spread": 0.6}}}}, "structures": {"of": "B as an interstitial, at the boundary, relaxed in r²SCAN", "cell_A": [[6.6838, 6.6838, 0.0], [-6.6838, 6.6838, 0.0], [0.0, 0.0, 25.7116]], "boundary_at_z_A": 12.86, "symbols": "Mo Mo Mo Mo Mo Mo Mo Mo Mo Mo Mo Mo Mo Mo Mo Mo Mo Mo Mo Mo Mo Mo Mo Mo Mo Mo Mo Mo Mo Mo Mo Mo Mo Mo Mo Mo Mo Mo Mo Mo Mo Mo Mo Mo Mo Mo Mo Mo Mo Mo Mo Mo Mo Mo Mo Mo Mo Mo Mo Mo Mo Mo Mo Mo Mo Mo Mo Mo Mo Mo Mo Mo Mo Mo Mo Mo Mo Mo Mo Mo Mo Mo Mo Mo Mo Mo Mo Mo Mo Mo Mo Mo Mo Mo Mo Mo Mo Mo Mo Mo Mo Mo Mo Mo Mo Mo Mo Mo Mo Mo Mo Mo Mo Mo Mo Mo Mo Mo Mo Mo Mo Mo Mo Mo Mo Mo Mo Mo Mo Mo Mo Mo Mo Mo Mo Mo Mo Mo Mo Mo Mo Mo Mo Mo B", "lowest_form_A": [[-0.0, 12.56, 0.52], [2.23, 11.04, 0.55], [-0.0, 9.53, 0.97], [2.23, 8.12, 1.78], [-0.0, 11.94, 23.91], [-0.0, 6.87, 24.62], [2.23, 8.35, 24.92], [2.23, 5.87, 0.52], [4.46, 4.36, 0.55], [2.23, 2.85, 0.97], [4.46, 1.44, 1.78], [2.23, 5.26, 23.91], [2.23, 0.19, 24.62], [4.46, 1.66, 24.92], [4.46, 12.56, 0.52], [6.68, 11.04, 0.55], [4.46, 9.53, 0.97], [6.68, 8.12, 1.78], [4.46, 11.94, 23.91], [4.46, 6.87, 24.62], [6.68, 8.35, 24.92], [2.23, 13.28, 2.27], [0.0, 11.71, 2.83], [2.23, 10.27, 3.25], [0.0, 8.78, 3.8], [2.23, 7.31, 4.36], [2.23, 12.48, 4.87], [0.0, 10.99, 5.38], [2.23, 9.5, 5.91], [0.0, 8.01, 6.43], [-0.0, 13.2, 6.97], [2.22, 11.72, 7.49], [0.0, 10.22, 7.99], [2.22, 8.74, 8.53], [0.01, 7.22, 9.06], [-0.01, 12.45, 9.59], [2.2, 10.97, 10.19], [-0.03, 9.46, 10.6], [2.21, 8.07, 11.04], [2.21, 13.08, 11.85], [-0.11, 11.6, 12.08], [2.23, 7.52, 13.37], [0.0, 9.08, 13.42], [2.23, 10.57, 13.84], [0.03, 12.0, 14.67], [-0.02, 6.82, 15.14], [2.22, 8.37, 15.69], [0.02, 9.82, 16.15], [2.24, 11.3, 16.67], [0.01, 12.77, 17.24], [-0.0, 7.58, 17.75], [2.23, 9.07, 18.26], [0.01, 10.55, 18.8], [2.23, 12.03, 19.31], [2.23, 6.84, 19.85], [0.0, 8.31, 20.37], [2.23, 9.8, 20.88], [0.0, 11.28, 21.4], [2.23, 12.77, 21.95], [2.23, 7.56, 22.46], [0.0, 9.04, 23.02], [2.23, 10.52, 23.5], [4.46, 6.6, 2.27], [2.23, 5.03, 2.83], [4.46, 3.58, 3.24], [2.22, 2.1, 3.8], [4.46, 0.62, 4.36], [4.46, 5.8, 4.87], [2.22, 4.3, 5.38], [4.46, 2.82, 5.9], [2.22, 1.33, 6.43], [2.23, 6.52, 6.97], [4.46, 5.04, 7.46], [2.22, 3.54, 7.99], [4.46, 2.05, 8.46], [2.22, 0.54, 9.06], [2.23, 5.77, 9.59], [4.46, 4.27, 10.03], [2.25, 2.78, 10.6], [4.45, 1.26, 10.93], [4.46, 6.49, 11.77], [2.34, 4.92, 12.08], [4.46, 1.0, 13.35], [2.23, 2.4, 13.42], [4.46, 3.94, 14.16], [2.2, 5.32, 14.66], [2.24, 0.14, 15.14], [4.46, 1.67, 15.73], [2.21, 3.13, 16.15], [4.46, 4.63, 16.73], [2.22, 6.09, 17.24], [2.23, 0.9, 17.75], [4.46, 2.38, 18.28], [2.22, 3.86, 18.8], [4.46, 5.35, 19.31], [4.46, 0.15, 19.85], [2.22, 1.63, 20.37], [4.46, 3.12, 20.88], [2.23, 4.59, 21.4], [4.46, 6.09, 21.95], [4.45, 0.88, 22.46], [2.23, 2.36, 23.02], [4.46, 3.84, 23.5], [6.68, 13.28, 2.27], [4.46, 11.71, 2.83], [6.68, 10.27, 3.25], [4.46, 8.78, 3.8], [6.68, 7.31, 4.36], [6.68, 12.48, 4.87], [4.46, 10.99, 5.38], [6.68, 9.5, 5.91], [4.46, 8.02, 6.43], [4.46, 13.19, 6.96], [6.69, 11.72, 7.49], [4.46, 10.22, 8.02], [6.69, 8.74, 8.53], [4.45, 7.25, 9.07], [4.45, 12.42, 9.56], [6.71, 10.97, 10.19], [4.45, 9.48, 10.62], [6.7, 8.07, 11.04], [6.7, 13.09, 11.84], [4.46, 11.67, 12.08], [6.68, 7.52, 13.37], [4.46, 9.03, 13.43], [6.68, 10.57, 13.84], [4.46, 12.01, 14.61], [4.46, 6.82, 15.16], [6.69, 8.37, 15.69], [4.46, 9.82, 16.11], [6.67, 11.3, 16.67], [4.46, 12.76, 17.23], [4.46, 7.59, 17.75], [6.68, 9.07, 18.26], [4.46, 10.55, 18.79], [6.68, 12.03, 19.31], [6.68, 6.84, 19.85], [4.46, 8.31, 20.37], [6.68, 9.8, 20.88], [4.46, 11.28, 21.4], [6.68, 12.77, 21.94], [6.68, 7.56, 22.46], [4.46, 9.04, 23.02], [6.68, 10.52, 23.5], [4.45, 3.23, 12.09]], "top_of_the_easiest_route_A": [[0.0, 12.56, 0.52], [2.23, 11.04, 0.55], [0.0, 9.53, 0.97], [2.23, 8.12, 1.78], [0.0, 11.94, 23.91], [0.0, 6.87, 24.62], [2.23, 8.35, 24.92], [2.23, 5.87, 0.52], [4.46, 4.36, 0.55], [2.23, 2.85, 0.97], [4.46, 1.44, 1.78], [2.23, 5.26, 23.91], [2.23, 0.19, 24.62], [4.46, 1.66, 24.92], [4.46, 12.56, 0.52], [6.68, 11.04, 0.55], [4.46, 9.53, 0.97], [6.68, 8.12, 1.78], [4.46, 11.94, 23.91], [4.46, 6.87, 24.62], [6.68, 8.35, 24.92], [2.25, 13.32, 2.28], [0.04, 11.76, 2.85], [2.27, 10.31, 3.25], [0.04, 8.84, 3.81], [2.27, 7.37, 4.36], [2.29, 12.56, 4.89], [0.06, 11.07, 5.39], [2.3, 9.6, 5.92], [0.06, 8.11, 6.45], [0.1, 13.31, 6.99], [2.3, 11.82, 7.52], [0.08, 10.33, 7.99], [2.32, 8.85, 8.51], [0.01, 7.35, 9.14], [0.11, 12.55, 9.62], [2.29, 11.04, 10.17], [0.21, 9.53, 10.56], [2.33, 8.12, 11.07], [2.11, 12.64, 12.42], [-0.23, 11.48, 12.1], [2.2, 7.4, 13.4], [-0.02, 8.93, 13.5], [2.16, 10.4, 13.97], [-0.05, 11.87, 14.67], [-0.08, 6.7, 15.13], [2.19, 8.24, 15.73], [-0.05, 9.68, 16.16], [2.17, 11.18, 16.7], [-0.05, 12.66, 17.24], [-0.06, 7.48, 17.74], [2.19, 8.97, 18.27], [-0.04, 10.46, 18.8], [2.19, 11.95, 19.32], [2.19, 6.76, 19.85], [-0.03, 8.25, 20.37], [2.2, 9.75, 20.88], [-0.03, 11.22, 21.4], [2.21, 12.73, 21.95], [2.21, 7.53, 22.46], [-0.02, 9.01, 23.02], [2.21, 10.5, 23.5], [4.47, 6.63, 2.28], [2.26, 5.08, 2.85], [4.49, 3.62, 3.25], [2.26, 2.15, 3.81], [4.5, 0.69, 4.38], [4.51, 5.88, 4.88], [2.28, 4.39, 5.38], [4.52, 2.9, 5.92], [2.3, 1.42, 6.46], [2.27, 6.63, 6.97], [4.53, 5.16, 7.46], [2.28, 3.67, 7.95], [4.54, 2.2, 8.55], [2.37, 0.69, 9.17], [2.27, 5.94, 9.57], [4.52, 4.49, 9.99], [2.21, 3.07, 10.5], [4.55, 2.35, 11.46], [4.48, 6.6, 11.71], [2.35, 5.04, 12.09], [4.37, 0.61, 13.12], [2.16, 2.29, 13.43], [4.41, 3.69, 14.01], [2.15, 5.17, 14.69], [2.19, 0.02, 15.15], [4.4, 1.55, 15.62], [2.18, 3.0, 16.15], [4.4, 4.49, 16.69], [2.17, 5.98, 17.24], [2.19, 0.8, 17.75], [4.41, 2.28, 18.27], [2.18, 3.78, 18.8], [4.41, 5.26, 19.31], [4.42, 0.08, 19.85], [2.19, 1.56, 20.37], [4.42, 3.06, 20.88], [2.2, 4.54, 21.4], [4.43, 6.04, 21.94], [4.43, 0.84, 22.45], [2.21, 2.33, 23.02], [4.44, 3.82, 23.5], [6.7, 13.32, 2.28], [4.49, 11.76, 2.85], [6.72, 10.31, 3.25], [4.49, 8.84, 3.8], [6.74, 7.37, 4.37], [6.73, 12.56, 4.88], [4.51, 11.08, 5.4], [6.73, 9.59, 5.92], [4.52, 8.11, 6.42], [4.51, 13.31, 7.02], [6.73, 11.84, 7.52], [4.53, 10.36, 8.02], [6.76, 8.85, 8.52], [4.55, 7.36, 9.03], [4.49, 12.6, 9.72], [6.7, 11.1, 10.19], [4.55, 9.48, 10.56], [6.85, 8.12, 11.06], [6.72, 13.18, 11.82], [4.48, 11.35, 12.14], [6.62, 7.44, 13.38], [4.42, 8.94, 13.48], [6.68, 10.47, 13.88], [4.39, 11.89, 14.66], [4.4, 6.68, 15.13], [6.63, 8.25, 15.71], [4.41, 9.7, 16.14], [6.63, 11.18, 16.69], [4.41, 12.66, 17.23], [4.42, 7.47, 17.76], [6.64, 8.97, 18.27], [4.41, 10.47, 18.8], [6.64, 11.95, 19.32], [6.65, 6.76, 19.85], [4.42, 8.24, 20.37], [6.65, 9.74, 20.88], [4.43, 11.22, 21.4], [6.66, 12.73, 21.95], [6.66, 7.53, 22.45], [4.44, 9.01, 23.02], [6.67, 10.5, 23.5], [2.59, 1.14, 11.48]]}, "run_times": ["search for forms and paths on the learned potential PET-MAD, 19 runs (128 to 145 atoms): 2 to 1,987 s each on 8 vCPUs (AMD EPYC, Intel Xeon).", "search for forms and paths on the learned potential PET-MAD (145 atoms): 4,673 s on 16 vCPUs (Intel Xeon).", "force constants on the learned potential PET-MAD, from which DFT's optimiser starts, 15 runs (144 to 145 atoms): 30 to 168 s each on 8 vCPUs (AMD EPYC, Intel Xeon).", "r²SCAN relaxations of forms, paths and saddles in the DFT code, 16 runs (144 to 145 atoms): 15 to 201 s each on one H100.", "r²SCAN single point, with a search for lower electronic states, in the DFT code, 14 runs (128 to 145 atoms): 31 to 52 s each on one H100.", "PBEsol stresses of the perfect crystal, for its lattice, in the DFT code (1 atoms): 5 s on 16 vCPUs (AMD EPYC).", "PBEsol single point, with a search for lower electronic states, in the DFT code, 9 runs (128 to 145 atoms): 21 to 34 s each on one H100.", "RPBE stresses of the perfect crystal, for its lattice, in the DFT code (1 atoms): 4 s on 16 vCPUs (AMD EPYC).", "RPBE single point, with a search for lower electronic states, in the DFT code, 9 runs (128 to 145 atoms): 15 to 33 s each on one H100.", "r²SCAN single point, with a search for lower electronic states, in the DFT code (144 atoms): 36 s on one H200.", "PBEsol single point, with a search for lower electronic states, in the DFT code (144 atoms): 20 s on one H200.", "RPBE single point, with a search for lower electronic states, in the DFT code (144 atoms): 20 s on one H200.", "r²SCAN relaxations of forms, paths and saddles in the DFT code, 3 runs (128 to 129 atoms): 441 to 855 s each on 8 vCPUs (AMD EPYC, Intel Xeon).", "r²SCAN single point, with a search for lower electronic states, in the DFT code (128 atoms): 265 s on 16 vCPUs (AMD EPYC).", "PBEsol single point, with a search for lower electronic states, in the DFT code (128 atoms): 143 s on 16 vCPUs (AMD EPYC).", "RPBE single point, with a search for lower electronic states, in the DFT code (128 atoms): 108 s on 16 vCPUs (AMD EPYC)."]}